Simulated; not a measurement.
{"material": "amorphous Si₉₄Y₆ oxynitride with 9% N", "family": "silicate, aluminate and oxynitride glasses", "design": {"Al": 0, "Mg": 0, "Sr": 0, "La": 0, "Y": 6, "Sc": 0, "Ta": 0, "Ti": 0, "nitrogen": 9}, "nominal_atomic_percent": {"Si": 32.58, "Y": 2.08, "O": 59.46, "N": 5.88}, "method": "One small cell of this glass, which a learned potential quenched from the melt. r²SCAN in the DFT code relaxed the atoms without spin, in a cell whose volume the potential had set, and HSE06 was run on the result. A gap lies between a cell's highest filled and lowest empty levels at Γ, so tail and defect states count. The formation energy is from the elements' crystals and O₂ and N₂ molecules, with no correction. The quench is many orders of magnitude faster than any real melt's, and the glass has no hydrogen or pores, so a deposited film may be denser or lighter. This composition may crystallise, unmix or lose nitrogen when it is really melted.", "check_against_measurements": "None of these values has been checked against measurements.", "atoms_in_the_cell": {"N": 5, "O": 48, "Si": 27, "Y": 1}, "shows_crystalline_order": false, "formation_energy_ev_per_atom": -2.724, "r2scan_gap_ev": 4.754, "hse06_gap_ev": 5.715, "relaxation": {"converged": true, "steps": 17, "energy_change_ev": -0.126, "largest_force_left_ev_per_angstrom": 0.026}, "structure_from_the_learned_potential": {"cubic_cell_side_angstrom": 10.511, "positions_angstrom": {"N": [[0.369, 1.417, 4.397], [8.649, 10.113, 8.983], [8.864, 8.418, 0.949], [6.682, 6.68, 6.839], [5.697, 9.23, 7.513]], "O": [[2.957, 1.576, 3.358], [9.75, 5.251, 7.501], [2.069, 7.026, 2.35], [1.526, 3.854, 7.599], [2.505, 2.539, 9.649], [6.521, 3.807, 6.832], [2.997, 5.19, 9.342], [7.466, 7.569, 9.373], [7.187, 6.268, 1.043], [4.442, 7.51, 3.29], [1.401, 6.592, 7.069], [1.718, 7.793, 4.8], [8.566, 1.011, 4.998], [0.058, 8.589, 2.901], [4.642, 3.598, 5.111], [9.474, 4.17, 0.955], [6.151, 8.569, 4.926], [0.933, 3.037, 2.361], [7.893, 4.765, 9.528], [8.096, 9.114, 6.459], [8.885, 2.7, 2.954], [6.912, 10.091, 0.128], [0.578, 10.068, 0.636], [6.255, 1.203, 8.707], [9.87, 2.725, 6.617], [10.009, 3.233, 9.13], [9.969, 8.042, 7.813], [8.344, 6.934, 3.296], [5.563, 5.754, 9.428], [8.024, 2.144, 10.312], [3.621, 0.352, 1.101], [3.831, 7.754, 9.225], [4.086, 3.465, 7.722], [2.403, 9.601, 3.081], [7.972, 4.961, 5.022], [5.126, 1.412, 6.497], [3.36, 8.231, 6.704], [3.343, 5.809, 5.556], [4.108, 6.382, 0.904], [6.596, 8.524, 2.32], [2.052, 3.61, 4.678], [3.667, 5.005, 3.088], [10.075, 5.014, 3.434], [4.872, 10.193, 3.36], [10.267, 0.073, 6.86], [9.805, 6.78, 5.441], [3.776, 10.355, 8.393], [9.18, 0.179, 2.409]], "Si": [[9.984, 3.765, 2.412], [9.073, 5.939, 4.296], [10.447, 3.777, 7.693], [6.681, 8.299, 6.426], [2.777, 3.733, 8.636], [3.591, 6.47, 2.401], [4.145, 8.73, 7.997], [3.405, 4.499, 4.605], [2.485, 7.09, 6.007], [3.496, 0.197, 2.677], [7.051, 5.232, 6.302], [10.007, 9.487, 1.657], [8.804, 3.567, 10.131], [5.088, 3.044, 6.556], [5.286, 0.365, 7.725], [1.602, 2.371, 3.716], [7.772, 7.507, 1.925], [4.095, 6.246, 9.828], [9.325, 1.269, 3.561], [1.567, 8.264, 3.284], [7.051, 6.088, 9.938], [9.958, 1.311, 5.851], [5.519, 8.719, 3.482], [7.501, 0.756, 9.647], [10.317, 6.693, 6.978], [9.239, 9.478, 7.514], [7.988, 8.937, 10.095]], "Y": [[2.238, 0.531, 10.122]]}}, "structure_relaxed_by_dft": {"cubic_cell_side_angstrom": 10.511, "positions_angstrom": {"N": [[0.368, 1.376, 4.382], [8.595, 10.063, 8.998], [8.85, 8.394, 0.971], [6.678, 6.703, 6.723], [5.742, 9.265, 7.461]], "O": [[2.97, 1.541, 3.336], [9.764, 5.274, 7.518], [2.018, 6.944, 2.501], [1.535, 3.93, 7.612], [2.483, 2.532, 9.601], [6.524, 3.836, 6.838], [2.977, 5.209, 9.404], [7.386, 7.543, 9.458], [7.244, 6.172, 1.118], [4.384, 7.514, 3.371], [1.415, 6.662, 7.09], [1.709, 7.992, 4.867], [8.567, 1.026, 5.021], [0.057, 8.616, 2.909], [4.651, 3.657, 5.13], [9.51, 4.127, 0.931], [6.184, 8.631, 4.877], [0.929, 2.987, 2.363], [7.896, 4.746, 9.538], [8.145, 9.113, 6.415], [8.885, 2.694, 2.969], [6.882, 10.094, 0.155], [0.531, 10.104, 0.626], [6.265, 1.211, 8.703], [9.941, 2.761, 6.555], [9.981, 3.192, 9.082], [9.944, 8.037, 7.832], [8.334, 6.948, 3.364], [5.552, 5.683, 9.549], [8.036, 2.112, 10.331], [3.64, 0.417, 1.033], [3.917, 7.743, 9.209], [4.092, 3.545, 7.743], [2.423, 9.559, 2.894], [8.037, 4.913, 5.032], [5.086, 1.458, 6.522], [3.474, 8.177, 6.676], [3.227, 5.824, 5.466], [4.052, 6.503, 0.946], [6.528, 8.414, 2.273], [2.069, 3.562, 4.662], [3.703, 4.968, 3.058], [10.087, 5.012, 3.389], [4.878, 10.185, 3.286], [10.246, 0.114, 6.918], [9.862, 6.758, 5.434], [3.8, 10.324, 8.385], [9.138, 0.171, 2.415]], "Si": [[9.992, 3.73, 2.403], [9.104, 5.912, 4.294], [10.457, 3.799, 7.674], [6.717, 8.337, 6.361], [2.773, 3.769, 8.657], [3.562, 6.465, 2.457], [4.218, 8.718, 7.973], [3.387, 4.491, 4.572], [2.472, 7.14, 5.984], [3.511, 0.195, 2.599], [7.052, 5.237, 6.254], [9.988, 9.493, 1.663], [8.804, 3.536, 10.122], [5.082, 3.091, 6.579], [5.294, 0.384, 7.717], [1.615, 2.322, 3.705], [7.782, 7.463, 1.959], [4.091, 6.259, 9.882], [9.304, 1.254, 3.571], [1.566, 8.286, 3.295], [7.046, 6.039, 10.023], [9.972, 1.312, 5.845], [5.489, 8.705, 3.457], [7.474, 0.739, 9.674], [10.327, 6.708, 6.983], [9.234, 9.481, 7.531], [7.944, 8.921, 10.138]], "Y": [[2.21, 0.521, 10.098]]}}, "run_times": ["a learned potential's quench at 7 K/ps in LAMMPS, 4 melts to a run, 4 runs (401 atoms): 2,824 to 4,465 s each on 4 vCPUs (AMD EPYC, Intel Xeon).", "a learned potential's quench of 6 small cells in LAMMPS (81 atoms): 265 s on 4 vCPUs (AMD EPYC).", "r²SCAN relaxation, 6 runs (78 to 81 atoms): 20 to 216 s each on 16 vCPUs (AMD EPYC, Intel Xeon).", "r²SCAN single point, 6 runs (78 to 81 atoms): 8 to 12 s each on 16 vCPUs (Intel Xeon).", "HSE06 single point, 6 runs (78 to 81 atoms): 22 to 42 s each on 16 vCPUs (AMD EPYC, Intel Xeon)."]}